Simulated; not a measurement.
{"material": "P-3m1 Er₂O₂Se(0001) on Cmcm InVO₄(010)", "family": "junctions of semiconductors and insulators", "design": {"substrate": "InVO4", "film": "Er2O2Se", "fit": 1}, "method": "One abrupt interface between two stoichiometric slabs in vacuum, at 0 K, with the film strained to the substrate. Indices are on the axes of each space group's standard setting. Each crystal was relaxed beforehand in r²SCAN+rVV10 in VASP. The learned potential PET-MAD ranked its faces and endings, and with D3 chose the arrangement, and but for magnetic metals and some other magnets set the film's thinning and inner displacements and each slab's far face, which DFT holds as they are. r²SCAN+rVV10 in our DFT code (PAW, 480 eV, dipole correction) relaxed up to 6 Å on each side of the interface, and the same atoms of each slab alone, for up to three pairs of endings. The values are those of the pair with the highest work of separation less the cost of its two cuts, which is the potential's less what the bare slabs gain in DFT. Band edges are those of the unstrained bulk crystals in HSE06, plus any spin–orbit shift from r²SCAN in VASP, lined up by the atoms' potentials in each slab's middle, and followed to the interface along any field there.", "check_against_measurements": {"summary": "The valence offsets were compared with published measurements on 103 pairs, whatever face was measured, and the conduction offsets on 40, many of them derived from measured gaps. They were 0.91 and 0.93 eV off (root mean square). Half of the valence offsets were within 0.38 eV, but 19 missed by over 1 eV, and the worst by 3.9 eV. Sorted afterwards, those with a face that is said to be made neutral by a partly filled plane, or with a warning of a field, did no better than predicting no change, and those with a gap of over 6 eV were about 1.2 eV off. The work and the dipole are unchecked. About a fifth of the library was added after this comparison: most of its magnets, ordered alloys and semimetals, every crystal of over 24 atoms, and those with Pr, Nd or a noble gas.", "properties": {"valence offset": {"bar": "missed, with a mean error in a change of 0.92 eV, against a bar of 0.35 and 1.76 for predicting no change", "least_change_taken_as_resolved": "0.95 eV"}, "conduction offset": {"bar": "missed, with a mean error in a change of 0.70 eV, against a bar of 0.35 and 1.42 for predicting no change", "least_change_taken_as_resolved": "0.95 eV"}}}, "known_limit": "Where our DFT code holds a lanthanide's 4f shell in the core, it uses pslibrary's PAW files with an added f projector. That projector was set by agreement with VASP, so a repeat in VASP isn't wholly independent.", "warnings": ["The 4f electrons of Er are held in the core, as for a trivalent atom, by pslibrary's PAW files with an added f projector that was set by agreement with VASP.", "Nothing tests how far the two crystals would react in time, or whether this interface could be grown. Other faces, endings or oxygen contents can give very different values."], "caution": "Some of these results are doubtful; see the notes after them.", "substrate": {"formula": "InVO4", "space_group": "Cmcm", "lattice_lengths_A": [5.751, 8.446, 6.621], "face": "(010)", "cells_in_the_ending": 1, "outer_planes_before_relaxing": "O₂, V at 0.9 Å, In₂O₂ at 2.0 Å, O₂ at 2.3 Å", "on_the_relaxed_bare_face": "each element's outermost atom lies at a depth of 0.0 Å for O, 1.1 Å for V and 2.2 Å for In", "hse06_gap_eV": 4.65, "r2scan_rvv10_gap_without_spin_orbit_coupling_eV": 3.53, "spin_orbit_coupling_included": true, "bare_ionisation_energy_eV": 10.2, "bare_electron_affinity_eV": 5.55}, "film": {"formula": "Er2O2Se", "space_group": "P-3m1", "lattice_lengths_A": [3.767, 3.767, 6.712], "face": "(0001)", "cells_in_the_ending": 1, "outer_planes_before_relaxing": "O, Er at 0.6 Å, Se at 2.5 Å", "on_the_relaxed_bare_face": "each element's outermost atom lies at a depth of 0.0 Å for O, 0.5 Å for Er and 2.5 Å for Se", "note": "The lattice lengths are the unstrained crystal's, and the bare levels the strained film's.", "hse06_gap_eV": 2.97, "r2scan_rvv10_gap_without_spin_orbit_coupling_eV": 2.5, "spin_orbit_coupling_included": true, "bare_ionisation_energy_eV": 4.82, "bare_electron_affinity_eV": 1.85}, "fit": "6 cells of Er₂O₂Se(0001) on 2 of InVO₄(010), with [1-100] along [001], in 76.2 Å² and 210 atoms; the film is strained by +1.8% and +1.5% in the plane and −1.1% along its normal", "values": {"valence_offset_eV": 3.95, "conduction_offset_eV": 2.28, "work_of_separation_J_per_m2": 1.0, "shortest_distance_across_A": 1.85, "interface_dipole_eV": -1.43, "alignment": "staggered (type II), with the lower conduction edge in InVO₄ and the higher valence edge in Er₂O₂Se"}, "standard_errors": {}, "definitions": {"valence_offset_eV": "The film's valence edge less the substrate's.", "conduction_offset_eV": "The film's conduction edge less the substrate's.", "work_of_separation_J_per_m2": "The energy to part the interface into two relaxed slabs, with the film still strained.", "shortest_distance_across_A": "The shortest distance between an atom of the substrate and one of the film.", "interface_dipole_eV": "How far joining raises the film's levels against the substrate's, from where a common vacuum level puts them."}, "search": ["the learned potential PET-MAD, with D3's dispersion, relaxed 32 placings, and has a work of separation of 0.90 J/m² for this one", "InVO₄ ends, before relaxing and in one cell of its face, in O₂, V at 0.9 Å, In₂O₂ at 2.0 Å, O₂ at 2.3 Å", "Er₂O₂Se ends, before relaxing and in one cell of its face, in O, Er at 0.6 Å, Se at 2.5 Å", "the potential has no spin, and was given Y in place of Er"], "other_endings": [], "bonding": "shortest distance across 1.85 Å (O–V, the film's atom first); contacts within 1.17 times their covalent radii and 0.7 Å of both atoms' shortest: O–V 1.3 per nm² at 1.85 Å, Er–O 5.3 per nm² at 2.19–2.34 Å", "structure": {"cell_A": [[0.0, 6.621, 0.0], [-11.502, 0.0, 0.0], [0.0, 0.0, 56.0]], "symbols": "O O V O O In In O O V O O O O V O O In In O O V O O O O V O O In In O O V O O O O V O O In In O O V O O O O V O O In In O O V O O O O V O O In In O O V O O O O V O O In In O O V O O O O V O O In In O O V O O O O V O O In In O O V O O O O V O O In In O O V O O O Er Se Er O O Er Se Er O O Er Se Er O O Er Se Er O O Er Se Er O O Er Se Er O O Er Se Er O O Er Se Er O O Er Se Er O O Er Se Er O O Er Se Er O O Er Se Er O O Er Se Er O O Er Se Er O O Er Se Er O O Er Se Er O O Er Se Er O O Er Se Er O", "substrate_atoms": 120, "positions_from_the_learned_potential_A": [[-2.87, 3.61, 7.24], [-2.87, 6.29, 7.21], [-2.88, 4.96, 8.12], [-1.33, 4.97, 9.16], [-4.44, 4.97, 9.14], [-5.76, 3.35, 9.45], [-5.76, 6.58, 9.45], [-4.41, 1.65, 9.5], [-1.35, 1.66, 9.5], [-2.88, 1.66, 10.46], [-2.88, 2.99, 11.44], [-2.88, 0.32, 11.44], [-5.75, 3.58, 11.56], [-5.75, 6.35, 11.56], [-5.75, 4.97, 12.46], [-4.28, 4.97, 13.41], [-1.48, 4.97, 13.41], [-2.88, 3.31, 13.6], [-2.88, 0.0, 13.6], [-1.48, 1.66, 13.78], [-4.28, 1.66, 13.78], [-5.75, 1.66, 14.76], [-5.75, 3.03, 15.71], [-5.75, 0.28, 15.71], [-2.88, 3.59, 15.71], [-2.88, 6.34, 15.71], [-2.88, 4.97, 16.66], [-1.4, 4.97, 17.64], [-4.35, 4.97, 17.64], [-5.75, 3.31, 17.82], [-5.75, 0.0, 17.82], [-4.35, 1.66, 18.0], [-1.4, 1.66, 18.0], [-2.88, 1.66, 18.98], [-2.88, 3.03, 19.93], [-2.88, 0.28, 19.93], [-5.75, 3.59, 19.94], [-5.75, 6.34, 19.94], [-5.75, 4.97, 20.88], [-4.28, 4.97, 21.86], [-1.48, 4.97, 21.86], [-2.88, 3.31, 22.04], [-2.88, 0.0, 22.04], [-1.48, 1.66, 22.23], [-4.28, 1.66, 22.23], [-5.75, 1.68, 23.17], [-5.75, 3.09, 24.07], [-5.75, 0.33, 24.16], [-2.93, 3.61, 24.23], [-2.84, 6.29, 24.23], [-2.88, 4.95, 25.2], [-1.34, 4.86, 26.16], [-4.39, 5.03, 26.2], [-5.74, 3.38, 26.12], [-5.75, 0.11, 26.23], [-4.41, 1.78, 26.58], [-1.33, 1.48, 26.43], [-2.81, 1.65, 27.48], [-2.44, 3.01, 28.32], [-2.98, 0.31, 28.4], [-8.62, 3.61, 7.24], [-8.62, 6.29, 7.21], [-8.63, 4.96, 8.12], [-7.08, 4.97, 9.16], [-10.19, 4.97, 9.14], [-0.01, 3.35, 9.45], [-0.01, 6.58, 9.45], [-10.16, 1.65, 9.5], [-7.11, 1.66, 9.5], [-8.63, 1.66, 10.46], [-8.63, 2.99, 11.44], [-8.63, 0.32, 11.44], [-11.5, 3.58, 11.56], [-11.5, 6.35, 11.56], [-11.5, 4.97, 12.46], [-10.03, 4.97, 13.41], [-7.23, 4.97, 13.41], [-8.63, 3.31, 13.6], [-8.63, 0.0, 13.6], [-7.23, 1.66, 13.78], [-10.03, 1.66, 13.78], [0.0, 1.66, 14.76], [0.0, 3.03, 15.71], [0.0, 0.28, 15.71], [-8.63, 3.59, 15.71], [-8.63, 6.34, 15.71], [-8.63, 4.97, 16.66], [-7.15, 4.97, 17.64], [-10.1, 4.97, 17.64], [0.0, 3.31, 17.82], [0.0, 0.0, 17.82], [-10.1, 1.66, 18.0], [-7.15, 1.66, 18.0], [-8.63, 1.66, 18.98], [-8.63, 3.03, 19.93], [-8.63, 0.28, 19.93], [0.0, 3.59, 19.94], [0.0, 6.34, 19.94], [0.0, 4.97, 20.88], [-10.03, 4.97, 21.86], [-7.23, 4.97, 21.86], [-8.63, 3.31, 22.04], [-8.63, 0.0, 22.04], [-7.23, 1.66, 22.23], [-10.03, 1.66, 22.23], [-11.5, 1.62, 23.15], [-11.5, 2.97, 24.14], [-11.5, 0.18, 23.99], [-8.57, 3.61, 24.23], [-8.66, 6.29, 24.23], [-8.62, 4.95, 25.2], [-7.1, 5.03, 26.2], [-10.15, 4.86, 26.16], [-11.5, 3.16, 26.22], [-11.49, 6.51, 26.03], [-10.16, 1.48, 26.44], [-7.08, 1.78, 26.58], [-8.68, 1.65, 27.48], [-9.05, 3.01, 28.32], [-8.51, 0.32, 28.4], [-9.58, 3.12, 48.79], [-11.5, 2.02, 48.23], [-9.58, 0.92, 46.24], [-9.58, 3.12, 44.25], [-11.5, 2.02, 43.67], [-9.58, 3.12, 41.99], [-11.5, 2.02, 41.45], [-9.58, 0.92, 39.52], [-9.58, 3.13, 37.58], [-11.5, 2.02, 37.04], [-9.58, 3.12, 35.36], [-11.5, 2.02, 34.75], [-9.56, 0.93, 32.79], [-9.56, 3.12, 30.66], [-11.49, 1.99, 30.21], [-1.91, 3.12, 48.79], [-3.83, 2.02, 48.23], [-1.91, 0.92, 46.24], [-1.92, 3.12, 44.25], [-3.83, 2.02, 43.67], [-1.91, 3.12, 41.99], [-3.83, 2.02, 41.45], [-1.91, 0.92, 39.52], [-1.91, 3.13, 37.58], [-3.83, 2.02, 37.04], [-1.91, 3.12, 35.36], [-3.84, 2.02, 34.74], [-1.93, 0.93, 32.79], [-1.92, 3.12, 30.66], [-3.94, 2.04, 30.38], [-11.5, 6.44, 48.79], [-1.91, 5.33, 48.23], [-11.5, 4.23, 46.24], [-11.5, 6.43, 44.25], [-1.91, 5.33, 43.67], [-11.5, 6.43, 41.99], [-1.91, 5.33, 41.45], [-11.5, 4.23, 39.52], [-11.5, 6.44, 37.58], [-1.91, 5.33, 37.04], [-11.5, 6.43, 35.36], [-1.91, 5.33, 34.75], [-11.5, 4.19, 32.81], [-11.49, 6.42, 30.86], [-1.84, 5.3, 30.34], [-5.75, 3.12, 48.79], [-7.67, 2.02, 48.23], [-5.75, 0.92, 46.24], [-5.75, 3.12, 44.25], [-7.66, 2.02, 43.67], [-5.75, 3.12, 41.99], [-7.66, 2.02, 41.45], [-5.75, 0.92, 39.52], [-5.75, 3.13, 37.58], [-7.66, 2.02, 37.04], [-5.75, 3.12, 35.36], [-7.66, 2.02, 34.74], [-5.75, 0.88, 32.82], [-5.74, 3.15, 30.91], [-7.55, 2.04, 30.39], [-3.83, 6.44, 48.79], [-5.75, 5.33, 48.23], [-3.83, 4.23, 46.24], [-3.83, 6.43, 44.25], [-5.75, 5.33, 43.67], [-3.83, 6.43, 41.99], [-5.75, 5.33, 41.45], [-3.83, 4.23, 39.52], [-3.83, 6.44, 37.58], [-5.75, 5.33, 37.04], [-3.83, 6.43, 35.36], [-5.75, 5.34, 34.75], [-3.81, 4.27, 32.8], [-3.8, 6.45, 30.65], [-5.74, 5.35, 30.14], [-7.66, 6.44, 48.79], [-9.58, 5.33, 48.23], [-7.66, 4.23, 46.24], [-7.67, 6.43, 44.25], [-9.58, 5.33, 43.67], [-7.66, 6.43, 41.99], [-9.58, 5.33, 41.45], [-7.66, 4.23, 39.52], [-7.66, 6.44, 37.58], [-9.58, 5.33, 37.04], [-7.66, 6.43, 35.36], [-9.59, 5.33, 34.75], [-7.69, 4.27, 32.8], [-7.69, 6.45, 30.65], [-9.65, 5.3, 30.34]], "relaxed_positions_A": [[-2.87, 3.61, 7.24], [-2.87, 6.29, 7.21], [-2.88, 4.96, 8.12], [-1.33, 4.97, 9.16], [-4.44, 4.97, 9.14], [-5.76, 3.35, 9.45], [-5.76, 6.58, 9.45], [-4.41, 1.65, 9.5], [-1.35, 1.66, 9.5], [-2.88, 1.66, 10.46], [-2.88, 2.99, 11.44], [-2.88, 0.32, 11.44], [-5.75, 3.58, 11.56], [-5.75, 6.35, 11.56], [-5.75, 4.97, 12.46], [-4.28, 4.97, 13.41], [-1.48, 4.97, 13.41], [-2.88, 3.31, 13.6], [-2.88, 0.0, 13.6], [-1.48, 1.66, 13.78], [-4.28, 1.66, 13.78], [-5.75, 1.66, 14.76], [-5.75, 3.03, 15.71], [-5.75, 0.28, 15.71], [-2.88, 3.59, 15.71], [-2.88, 6.34, 15.71], [-2.88, 4.97, 16.66], [-1.4, 4.97, 17.64], [-4.35, 4.97, 17.64], [-5.75, 3.31, 17.82], [-5.75, 0.0, 17.82], [-4.35, 1.66, 18.0], [-1.4, 1.66, 18.0], [-2.88, 1.66, 18.98], [-2.88, 3.03, 19.93], [-2.88, 0.28, 19.93], [-5.75, 3.59, 19.94], [-5.75, 6.34, 19.94], [-5.75, 4.97, 20.88], [-4.28, 4.97, 21.86], [-1.48, 4.97, 21.86], [-2.88, 3.31, 22.04], [-2.88, 0.0, 22.04], [-1.48, 1.66, 22.23], [-4.28, 1.66, 22.23], [-5.75, 1.67, 23.19], [-5.76, 3.08, 24.07], [-5.73, 0.32, 24.16], [-3.02, 3.58, 24.16], [-2.95, 6.28, 24.14], [-3.02, 4.94, 25.11], [-1.54, 4.86, 26.04], [-4.51, 4.99, 26.14], [-5.9, 3.35, 26.15], [-5.83, 0.07, 26.27], [-4.56, 1.8, 26.82], [-1.69, 1.36, 26.26], [-2.94, 1.6, 27.7], [-1.65, 2.94, 28.07], [-2.9, -0.02, 28.0], [-8.62, 3.61, 7.24], [-8.62, 6.29, 7.21], [-8.63, 4.96, 8.12], [-7.08, 4.97, 9.16], [-10.19, 4.97, 9.14], [-0.01, 3.35, 9.45], [-0.01, 6.58, 9.45], [-10.16, 1.65, 9.5], [-7.11, 1.66, 9.5], [-8.63, 1.66, 10.46], [-8.63, 2.99, 11.44], [-8.63, 0.32, 11.44], [-11.5, 3.58, 11.56], [-11.5, 6.35, 11.56], [-11.5, 4.97, 12.46], [-10.03, 4.97, 13.41], [-7.23, 4.97, 13.41], [-8.63, 3.31, 13.6], [-8.63, 0.0, 13.6], [-7.23, 1.66, 13.78], [-10.03, 1.66, 13.78], [0.0, 1.66, 14.76], [0.0, 3.03, 15.71], [0.0, 0.28, 15.71], [-8.63, 3.59, 15.71], [-8.63, 6.34, 15.71], [-8.63, 4.97, 16.66], [-7.15, 4.97, 17.64], [-10.1, 4.97, 17.64], [0.0, 3.31, 17.82], [0.0, 0.0, 17.82], [-10.1, 1.66, 18.0], [-7.15, 1.66, 18.0], [-8.63, 1.66, 18.98], [-8.63, 3.03, 19.93], [-8.63, 0.28, 19.93], [0.0, 3.59, 19.94], [0.0, 6.34, 19.94], [0.0, 4.97, 20.88], [-10.03, 4.97, 21.86], [-7.23, 4.97, 21.86], [-8.63, 3.31, 22.04], [-8.63, 0.0, 22.04], [-7.23, 1.66, 22.23], [-10.03, 1.66, 22.23], [-11.51, 1.61, 23.2], [-11.56, 2.88, 24.26], [-11.54, 0.14, 23.96], [-8.67, 3.61, 24.21], [-8.75, 6.27, 24.21], [-8.78, 4.93, 25.2], [-7.24, 5.02, 26.18], [-10.32, 4.86, 26.11], [-11.84, 3.07, 26.43], [-11.73, 6.5, 26.04], [-10.37, 1.44, 26.47], [-7.22, 1.7, 26.19], [-8.73, 1.64, 27.21], [-8.83, 3.08, 27.98], [-8.37, 0.39, 28.22], [-9.06, 3.11, 48.13], [-10.98, 2.01, 47.56], [-9.06, 0.91, 45.58], [-9.07, 3.11, 43.59], [-10.98, 2.01, 43.01], [-9.06, 3.11, 41.33], [-10.98, 2.01, 40.79], [-9.06, 0.91, 38.86], [-9.06, 3.12, 36.92], [-10.98, 2.01, 36.38], [-9.06, 3.11, 34.7], [-10.98, 2.02, 34.16], [-9.03, 0.93, 32.26], [-9.04, 3.13, 30.25], [-10.92, 1.98, 29.78], [-1.4, 3.11, 48.13], [-3.31, 2.01, 47.56], [-1.4, 0.91, 45.58], [-1.4, 3.11, 43.59], [-3.31, 2.01, 43.01], [-1.4, 3.11, 41.33], [-3.31, 2.01, 40.79], [-1.4, 0.91, 38.86], [-1.4, 3.12, 36.92], [-3.31, 2.01, 36.38], [-1.4, 3.11, 34.7], [-3.32, 2.0, 34.15], [-1.46, 0.93, 32.18], [-1.23, 3.17, 30.21], [-3.45, 1.98, 29.44], [-10.98, 6.43, 48.13], [-1.4, 5.32, 47.56], [-10.98, 4.22, 45.58], [-10.98, 6.42, 43.59], [-1.4, 5.32, 43.01], [-10.98, 6.42, 41.33], [-1.4, 5.32, 40.79], [-10.98, 4.22, 38.86], [-10.98, 6.43, 36.92], [-1.4, 5.32, 36.38], [-10.98, 6.42, 34.7], [-1.39, 5.32, 34.15], [-10.98, 4.21, 32.29], [-10.94, 6.44, 30.41], [-1.25, 5.34, 29.81], [-5.23, 3.11, 48.13], [-7.15, 2.01, 47.56], [-5.23, 0.91, 45.58], [-5.23, 3.11, 43.59], [-7.15, 2.01, 43.01], [-5.23, 3.11, 41.33], [-7.15, 2.01, 40.79], [-5.23, 0.91, 38.86], [-5.23, 3.12, 36.92], [-7.15, 2.01, 36.38], [-5.23, 3.11, 34.7], [-7.15, 2.01, 34.16], [-5.19, 0.87, 32.17], [-5.32, 3.16, 30.37], [-7.02, 2.07, 29.82], [-3.31, 6.43, 48.13], [-5.23, 5.32, 47.56], [-3.31, 4.22, 45.58], [-3.32, 6.42, 43.59], [-5.23, 5.32, 43.01], [-3.31, 6.42, 41.33], [-5.23, 5.32, 40.79], [-3.31, 4.22, 38.86], [-3.31, 6.43, 36.92], [-5.23, 5.32, 36.38], [-3.31, 6.42, 34.7], [-5.23, 5.33, 34.16], [-3.3, 4.19, 32.16], [-3.29, 6.27, 30.18], [-5.33, 5.29, 29.59], [-7.15, 6.43, 48.13], [-9.07, 5.32, 47.56], [-7.15, 4.22, 45.58], [-7.15, 6.42, 43.59], [-9.06, 5.32, 43.01], [-7.15, 6.42, 41.33], [-9.06, 5.32, 40.79], [-7.15, 4.22, 38.86], [-7.15, 6.43, 36.92], [-9.06, 5.32, 36.38], [-7.15, 6.42, 34.7], [-9.07, 5.32, 34.16], [-7.14, 4.25, 32.24], [-7.25, 6.46, 30.19], [-9.15, 5.27, 29.93]], "largest_force_eV_per_A": 0.029}, "notes_on_the_results": {"warnings": ["Alone, the slab of InVO₄ has states deep in its gap, as a face that isn't fully reconstructed does. Its bare levels, the dipole and the work may therefore be far from a real surface's, and so may the line-up where the crystals hardly bond.", "The joined cell has rearranged, moving an atom of O in InVO₄ by 1.3 Å, and another search could end elsewhere.", "Alone, the slab of InVO₄ has rearranged, moving an atom of O by 1.2 Å. Its bare levels are that slab's, and the work is measured against it."]}, "run_times": ["structure search with the learned potential PET-MAD and D3 (210 atoms): 347 s on 16 vCPUs (AMD EPYC).", "r²SCAN+rVV10 potentials and edges of a bulk crystal in our DFT code, 2 runs (5 to 12 atoms): 4 to 9 s each on 16 vCPUs (AMD EPYC).", "HSE06 band edges of a bulk crystal in our DFT code (12 atoms): 11 s on 16 vCPUs (Intel Xeon).", "HSE06 band edges of a bulk crystal in our DFT code (5 atoms): 28 s on 16 vCPUs (AMD EPYC).", "r²SCAN+rVV10 relaxation of a slab in our DFT code, 4 runs (90 to 210 atoms): 163 to 3,790 s each on 16 vCPUs (Intel Xeon).", "r²SCAN+rVV10 single point of a slab in our DFT code, 3 runs (90 to 210 atoms): 55 to 344 s each on 16 vCPUs (Intel Xeon)."]}